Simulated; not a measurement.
{"formula": "Y5Zn2Te2", "space_group": "Cmcm", "property": "Bader charges", "method": {"name": "r²SCAN+rVV10, with Bader's analysis of the density", "program": "our DFT code", "known_error": "In our tests on over 100 crystals, our DFT code's and VASP's mean charges of an element differed by 0.01 e in the median, and by about 0.3 e at most, in perchlorates, where our DFT code's match a calculation with all the electrons."}, "notes": ["Sites are numbered by element in the order of the structure's list, and are given only where an element's atoms differ by 0.05 e or more.", "A Bader charge is not an oxidation state: in a salt it's usually smaller, and in an alloy it also counts how the atoms share the space.", "Our own script averages the atoms' charges, and gives any maximum of the density on a bond between two like atoms of a non-metal or metalloid to those atoms.", "Electrons between the atoms, as in an electride, count as an atom's unless the density has a maximum there.", "The values leave out spin–orbit coupling.", "The remaining notes are on the crystal's structure and ground state.", "r²SCAN+rVV10 can give a metal moments that are too large, or that the real one lacks, and can choose the wrong order."], "caution": "The crystal's structure or ground state is in some doubt; see the notes after the results.", "structure": {"cell": {"a": 4.017, "b": 15.425, "c": 15.011}, "sites": [["Y", "4c", 0, 0.1044, 0.25], ["Y", "8f", 0, 0.2475, 0.6171], ["Y", "8f", 0, 0.4614, 0.1125], ["Zn", "4c", 0, 0.3069, 0.25], ["Zn", "4c", 0, 0.9115, 0.25], ["Te", "8f", 0, 0.1133, 0.0396]], "relaxed_in": "r²SCAN+rVV10", "starting_structure": "a guess, made by putting other elements into another crystal's structure, and relaxing or resizing it with learned potentials"}, "values": {"mean_charges_e": {"Y": 1.34, "Zn": -1.67, "Te": -1.69}, "charges_of_unlike_sites_e": {"Y1": 0.92, "Y2": 1.46, "Y3": 1.43, "Zn1": -1.74, "Zn2": -1.6}, "mean_basin_volumes_Å3": {"Y": 19.8, "Zn": 27.8, "Te": 39.0}}, "ground_state": {"method": "r²SCAN+rVV10", "program": "our DFT code", "energy_above_hull_meV_per_atom": 0, "magnetic_order": "ferrimagnetic"}, "notes_on_the_results": {"notes": ["The remaining notes are on the crystal's structure and ground state.", "Learned potentials relaxed some other structures of this formula and put them higher, and DFT didn't calculate them, so one may still be lower.", "In its magnetic order, a distortion shifts atoms by up to 0.01 Å, which is averaged out in the structure that is given."]}, "run_times": {"this_property": ["Our DFT code, r²SCAN+rVV10 single point with Bader charges (18 atoms, 192 k-points, spin-polarised): 4.0 min on 16 vCPUs (Intel Xeon)."]}}